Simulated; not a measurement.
{"formula": "Sr2Al2GeO7", "space_group": "P2_1", "property": "orbital make-up of the electronic states", "method": {"name": "r²SCAN, with Löwdin's projections of the states", "program": "our DFT code", "known_error": "In our tests on 61 crystals, our DFT code and VASP agreed within 0.05 eV on a centre and 1 point on a share nine times in ten, but another choice of orbitals often changes a share by 10 to 60% of itself, and typically moves a centre by 0.1 eV, or by 0.3 for an early metal's d and 0.7 for a metal's p."}, "notes": ["Our DFT code projects the states on free atoms' orbitals, made orthogonal by Löwdin's method, and our own script averages over energy, so counts and shares are approximate.", "A shell's centre is the mean energy of the middle 80% of its filled states, over all its element's atoms, and its marks are the means around their 10% and 90% points. Its count includes its share of the bonds, so a formally empty shell has one too.", "What a shell has below the lowest energy that is counted, as in the 2s bands of N, O and F, is left out, so its count can be short.", "Energies are from the valence-band top, and states are counted down to −12 eV, or −17 for Ge 4s. A shell may have gaps between its marks, so its centre is a mean and needn't be a level. Weight in a distant band can pull a mark far out, and the centre too.", "The shares of the highest filled and the lowest empty state are means over any states that are degenerate with them. Those within 0.3 eV can differ, since a flatter band nearby can outweigh that state.", "The empty d shell of Sr is projected on for the shares, and not for the counts.", "The d shell of Sr is wide enough to take in part of the neighbours' states, so its weight in the filled states can be too high.", "The remaining notes are on the crystal's structure and ground state.", "The gap in r²SCAN is typically 20 to 30% too narrow, by our tests."], "caution": "Some of these results are doubtful; see the notes after them.", "structure": {"cell": {"a": 5.337, "b": 7.921, "c": 7.93, "beta": 90.72}, "sites": [["Sr", "2a", 0.0058, 0, 0.3988], ["Sr", "2a", 0.0176, 0.3219, 0.0749], ["Al", "2a", 0.4681, 0.5225, 0.8949], ["Al", "2a", 0.4991, 0.6673, 0.25], ["Ge", "2a", 0.4644, 0.8097, 0.6082], ["O", "2a", 0.2101, 0.0236, 0.111], ["O", "2a", 0.2135, 0.3069, 0.3924], ["O", "2a", 0.3114, 0.7452, 0.4184], ["O", "2a", 0.3182, 0.335, 0.8236], ["O", "2a", 0.3187, 0.0051, 0.6519], ["O", "2a", 0.3237, 0.5744, 0.0874], ["O", "2a", 0.3295, 0.6747, 0.7572]], "relaxed_in": "r²SCAN", "starting_structure": "a guess, made by putting other elements into another crystal's structure, and relaxing or resizing it with learned potentials"}, "values": {"filled_shells": {"Al 3p": {"electrons_per_atom": 0.7, "centre_eV": -2.98, "lower_mark_eV": -4.8, "upper_mark_eV": -1.3}, "Ge 4s": {"electrons_per_atom": 0.5, "centre_eV": -7.11, "lower_mark_eV": -7.3, "upper_mark_eV": -5.2}, "Ge 4p": {"electrons_per_atom": 1.0, "centre_eV": -4.09, "lower_mark_eV": -5.0, "upper_mark_eV": -2.6}, "O 2p": {"electrons_per_atom": 5.2, "centre_eV": -2.07, "lower_mark_eV": -4.6, "upper_mark_eV": -0.5}}, "shares_within_0.3_eV_of_the_valence_band_top_percent": {"O 2p": 92, "Sr 4d": 3, "Al 3p": 2, "the rest": 3}, "shares_within_0.3_eV_of_the_conduction_band_bottom_percent": {"O 2p": 11, "Ge 4s": 9, "Sr 4d": 3, "Al 3p": 1, "Ge 4p": 1, "the rest": 75}, "shares_of_the_highest_filled_state_percent": {"O 2p": 95, "Sr 4d": 2, "Al 3p": 1, "the rest": 2}, "shares_of_the_lowest_empty_state_percent": {"Ge 4s": 9, "O 2p": 8, "Sr 4d": 3, "the rest": 80}}, "ground_state": {"method": "r²SCAN", "program": "our DFT code", "energy_above_hull_meV_per_atom": 0, "magnetic_order": "none"}, "notes_on_the_results": {"notes": ["The rest of the states lies in shells that aren't named, such as most elements' outer s, or in no orbital, as between the atoms. At the conduction-band bottom it is so large that the named shells are a poor description. Most metals' empty p shells aren't projected on, so their neighbours' counts and shares take in part of that weight."]}, "run_times": {"this_property": ["Our DFT code, r²SCAN single point with density of states, 2 runs (24 atoms, 80 k-points, 539-point k-mesh for the density of states): 62 to 72 s each on 16 vCPUs (AMD EPYC).", "Of these, the runs added for the analysis of the shells (methods run: r²SCAN) used 19 vCPU-minutes.", "Of these, the runs added for the analysis of the band edges (methods run: r²SCAN) used 17 vCPU-minutes.", "A calculation may also rest on runs that weren't added for it."]}}